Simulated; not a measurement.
{"formula": "MgB2S4", "space_group": "P2_1/c", "property": "band gap", "method": {"name": "HSE06, without phonons or spin–orbit coupling, but for the values that name the coupling", "program": "dft", "known_error": "In our tests on crystals other than halides to which it gave 4 to 6 eV, HSE06 missed 14 measured band gaps by 0.4 eV on average, nearly always too narrow, and 28 edges of absorption by as much, either way."}, "notes": ["HSE06's band edges were sought on its k-mesh, at points where the ground state's bands lie at or near their edges, and where its own levels pointed to a narrower gap. So a place that symmetry doesn't fix is usually taken from those bands, and is only rough.", "Coordinates of k are in the reciprocal axes of the conventional cell."], "caution": "The crystal's structure or ground state is in some doubt; see the notes after the results.", "values": {"band_gap_eV": 4.03, "gap_type": "indirect, but nearly direct", "valence_top_at": "near k = (0.32, 0, −0.3)", "conduction_bottom_at": "near k = (0.25, 0, −0.17)", "least_direct_gap_eV": 4.05, "least_direct_gap_at": "near k = (0.26, 0, −0.21)", "band_gap_with_spin_orbit_eV": 4.03}, "structure": {"cell": {"a": 6.071, "b": 14.557, "c": 6.133, "beta": 112.87}, "sites": [["Mg", "4e", 0.051, 0.1564, 0.2606], ["B", "4e", 0.45, 0.7275, 0.8793], ["B", "4e", 0.423, 0.0782, 0.888], ["S", "4e", 0.2448, 0.7413, 0.054], ["S", "4e", 0.266, 0.5341, 0.4045], ["S", "4e", 0.2954, 0.1833, 0.9978], ["S", "4e", 0.5769, 0.6058, 0.9168]], "relaxed_in": "r²SCAN", "starting_structure": "a guess, made by putting other elements into another crystal's structure, and relaxing or resizing it with learned potentials"}, "ground_state": {"method": "r²SCAN", "program": "dft", "energy_above_hull_meV_per_atom": 61, "band_gap_eV": 3.37, "magnetic_order": "none"}, "notes_on_the_results": {"notes": ["At their nearest, the two edges' k-points lie 0.13 Å⁻¹ apart.", "Spin–orbit coupling doesn't change the gap in r²SCAN on this structure, and so is taken not to change HSE06's.", "The remaining notes are on the crystal's structure and ground state.", "The crystal's relaxation moved far from the starting structure."]}, "run_times": {"this_property": ["HSE06 single point with band energies (28 atoms, 12 k-points, bands at 11 k-points): 31 s on 16 vCPUs (AMD EPYC).", "r²SCAN+SOC single point with band energies (28 atoms, 20 k-points, with a search for the band edges over many further k-points): 20 s on 16 vCPUs (AMD EPYC).", "Together these used 14 vCPU-minutes.", "Of these, the runs added for a study of the band edges with spin–orbit coupling (methods run: r²SCAN+SOC) used 5.3 vCPU-minutes.", "A calculation may also rest on runs that weren't added for it."]}}